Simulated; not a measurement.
{"formula": "ScSn", "space_group": "I4_1/amd", "property": "Bader charges", "method": {"name": "r²SCAN, with Bader's analysis of the density", "program": "our DFT code", "known_error": "In our tests on over 100 crystals, our DFT code's and VASP's mean charges of an element differed by 0.01 e in the median, and by about 0.3 e at most, in perchlorates, where our DFT code's match a calculation with all the electrons."}, "notes": ["A Bader charge is not an oxidation state: in a salt it's usually smaller, and in an alloy it also counts how the atoms share the space.", "Our own script averages the atoms' charges, and gives any maximum of the density on a bond between two like atoms of a non-metal or metalloid to those atoms.", "Electrons between the atoms, as in an electride, count as an atom's unless the density has a maximum there.", "The values leave out spin–orbit coupling."], "caution": "The crystal's structure or ground state is in some doubt; see the notes after the results.", "values": {"mean_charges_e": {"Sc": 1.39, "Sn": -1.39}, "mean_basin_volumes_Å3": {"Sc": 12.9, "Sn": 32.5}}, "structure": {"origin_choice": 2, "cell": {"a": 4.219, "c": 10.188}, "sites": [["Sc", "4a", 0, 0.75, 0.125], ["Sn", "4b", 0, 0.25, 0.375]], "relaxed_in": "r²SCAN", "starting_structure": "a guess, made by putting other elements into another crystal's structure, and relaxing or resizing it with learned potentials"}, "ground_state": {"method": "r²SCAN", "program": "our DFT code", "energy_above_hull_meV_per_atom": 0, "magnetic_order": "none"}, "notes_on_the_results": {"notes": ["The remaining notes are on the crystal's structure and ground state.", "Learned potentials relaxed some other structures of this formula and put them higher, and DFT didn't calculate them, so one may still be lower."]}, "run_times": {"this_property": ["Our DFT code, r²SCAN single point with Bader charges (4 atoms, 2,304 k-points): 13 s on 4 vCPUs (AMD EPYC)."]}}